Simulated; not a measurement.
{"series": "Pairs of C on a site of O with a defect on a site of Zr in monoclinic ZrO2, at the charge -2", "what_changes": "the partner", "about": "These values are gathered from the members' own records, and the series may have further members that aren't given here. A pair of members is compared in the methods that have both. The methods disagree on it if two put it in opposite orders, each by more than any stated margin, and it's otherwise too close to tell if one is within that margin. Signs are counted likewise. A percentage is null where the mean size is within the margin. Agreement between methods doesn't show that they're right.", "quantities": [{"quantity": "the relaxation volume with the Fermi level tied to the valence band's edge, in Å³", "methods_and_checks": ["Plane-wave PAW DFT, from supercells' stresses, with each method on its own lattice. Against measurements, and as a share of their mean size, HSE06 missed the volumes of 12 dopants in Si, Ge, GaAs and diamond by 20% on average, the pressure shifts of 16 levels in Si, Ge, GaAs and InP by 19%, and the traceless dipoles of 6 defects in Si and diamond by 26%, with every clear sign right. Most of those levels' shifts are largely the band's own. No other host was checked, and so no oxide or nitride."], "members": [{"member": "Ge on a site of Zr", "HSE06": 6.0, "DD-r²SCAN": 9.9, "r²SCAN": 9.6}, {"member": "Nb on a site of Zr", "HSE06": 4.1, "DD-r²SCAN": 7.7, "r²SCAN": 7.1}, {"member": "Si on a site of Zr", "HSE06": 7.5, "DD-r²SCAN": 12.9, "r²SCAN": 12.5}, {"member": "Ti on a site of Zr", "HSE06": 2.2, "DD-r²SCAN": 4.9, "r²SCAN": 4.4}], "agreement": {"margin": 0.7, "all methods": {"on_each_member's_sign": {"agree": 4, "disagree": 0}, "on_each_pair's_order": {"agree": 6, "disagree": 0}}, "DD-r²SCAN against HSE06": {"on_each_member's_sign": {"agree": 4, "disagree": 0}, "on_each_pair's_order": {"agree": 6, "disagree": 0}, "mean_difference": 3.9, "mean_absolute_difference_as_percent_of_the_mean_size": 78.8, "mean_absolute_difference_in_changes_between_members_as_percent_of_their_mean_size": 47.2}, "r²SCAN against HSE06": {"on_each_member's_sign": {"agree": 4, "disagree": 0}, "on_each_pair's_order": {"agree": 6, "disagree": 0}, "mean_difference": 3.45, "mean_absolute_difference_as_percent_of_the_mean_size": 69.7, "mean_absolute_difference_in_changes_between_members_as_percent_of_their_mean_size": 50.6}}}]}